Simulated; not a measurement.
{"formula": "BaSbTe2F", "space_group": "P4/nmm", "property": "phonon spectrum", "method": {"name": "harmonic phonons by finite displacements in r²SCAN+rVV10", "program": "Our DFT code for the forces and phonopy 4.13 for the interpolation, with our own scripts for the force constants and sums", "known_error": "In our tests of r²SCAN, 11 of 136 crystals with a measured structure had an imaginary mode, and in 7 crystals whose lowest mode was at 20i to 73i cm⁻¹, VASP's lay within 9 cm⁻¹ of it."}, "notes": ["The force constants are from frozen waves at 6 distinct wavevectors, on a superlattice that is at least 8 Å across.", "The zone's boundary is listed only where a wave doubles the cell.", "The dispersion's lines are in the reciprocal axes of the conventional cell, and run from Γ up to the wave that doubles the primitive cell. A point with * is interpolated, which is least sure for the lowest branches, and can make a real mode imaginary. On a superlattice under 10 Å across, a low mode with * can be off by half or more, as one was in our test of HfVGe. Without the LO–TO splitting, its longitudinal modes may be too low at ζ = 0, and any interpolated point is less sure.", "A negative frequency is an imaginary one.", "The values leave out spin–orbit coupling.", "The remaining notes are on the crystal's structure and ground state.", "The ground state's two gaps alone don't show whether spin–orbit coupling has inverted the bands.", "Without spin–orbit coupling, a narrow gap in r²SCAN+rVV10 of a compound of Sb, Te, Hg or Tl can be too wide as well as too narrow.", "With spin–orbit coupling a gap in r²SCAN+rVV10 is usually too narrow, unless the bands are inverted, so it needn't be nearer the real one than the gap without."], "caution": "Some of these results are doubtful; see the notes after them.", "values": {"has_imaginary_modes": true, "most_imaginary_frequency_cm-1": -103, "most_imaginary_at": "Γ", "highest_frequency_cm-1": 332, "optical_frequencies_at_gamma_cm-1": [-103, -103, -95, -95, 30, 30, 32, 32, 48, 52, 53, 53, 72, 88, 97, 97, 114, 114, 126, 166, 192, 204, 204, 207, 244, 244, 274], "frequencies_at_zone_boundary_cm-1": {"Z": [-103, -103, -95, -95, 15, 15, 20, 20, 30, 32, 36, 36, 52, 52, 65, 77, 81, 97, 97, 114, 114, 127, 191, 197, 204, 204, 207, 244, 244, 332], "M": [-45, -45, -38, -38, 53, 53, 57, 57, 63, 63, 63, 63, 67, 67, 77, 77, 79, 79, 119, 119, 147, 147, 166, 166, 187, 187, 211, 211, 278, 278], "A": [-45, -45, -39, -39, 53, 53, 57, 57, 63, 63, 63, 63, 67, 67, 77, 77, 79, 79, 119, 119, 147, 147, 166, 166, 187, 187, 211, 211, 278, 278], "X": [41, 41, 63, 63, 67, 67, 74, 74, 77, 77, 84, 84, 96, 96, 101, 101, 106, 106, 121, 121, 137, 137, 169, 169, 216, 216, 224, 224, 250, 250], "R": [46, 46, 52, 52, 73, 73, 74, 74, 77, 77, 84, 84, 96, 96, 101, 101, 106, 106, 121, 121, 137, 137, 168, 168, 216, 216, 224, 224, 250, 250]}, "dispersion_cm-1": {"(ζ, 0, 0)": {"ζ = 0": [-103, -103, -95, -95, 0, 0, 0, 30, 30, 32, 32, 48, 51, 53, 53, 72, 88, 97, 97, 114, 114, 126, 166, 192, 204, 204, 207, 244, 244, 274], "ζ = 1/4*": [-53, -46, -11, 10, 24, 42, 45, 46, 60, 63, 70, 74, 76, 76, 89, 90, 93, 94, 95, 105, 127, 127, 166, 181, 202, 209, 227, 239, 245, 257], "ζ = 1/2": [41, 41, 63, 63, 67, 67, 74, 74, 77, 77, 84, 84, 96, 96, 101, 101, 106, 106, 121, 121, 137, 137, 169, 169, 216, 216, 224, 224, 250, 250]}, "(ζ, ζ, 0)": {"ζ = 0": [-103, -103, -95, -95, 0, 0, 0, 30, 30, 32, 32, 48, 51, 53, 53, 72, 88, 97, 97, 114, 114, 126, 166, 192, 204, 204, 207, 244, 244, 274], "ζ = 1/4*": [7, 27, 34, 42, 46, 49, 50, 54, 63, 70, 73, 77, 77, 78, 86, 89, 92, 100, 105, 114, 124, 131, 166, 175, 192, 215, 219, 238, 245, 264], "ζ = 1/2": [-45, -45, -38, -38, 53, 53, 57, 57, 63, 63, 63, 63, 67, 67, 77, 77, 79, 79, 119, 119, 147, 147, 166, 166, 187, 187, 211, 211, 278, 278]}, "(0, 0, ζ)": {"ζ = 0": [-103, -103, -95, -95, 0, 0, 0, 30, 30, 32, 32, 48, 51, 53, 53, 72, 88, 97, 97, 114, 114, 126, 166, 192, 204, 204, 207, 244, 244, 274], "ζ = 1/4*": [-103, -103, -95, -95, 9, 9, 18, 25, 25, 35, 35, 40, 52, 52, 62, 73, 85, 97, 97, 114, 114, 124, 182, 193, 204, 204, 207, 244, 244, 305], "ζ = 1/2": [-103, -103, -95, -95, 15, 15, 20, 20, 30, 32, 36, 36, 52, 52, 65, 77, 81, 97, 97, 114, 114, 127, 191, 197, 204, 204, 207, 244, 244, 332]}}, "density_of_states": {"bin_width_cm-1": 20, "percent_of_modes": [1, 5, 13, 20, 15, 8, 6, 1, 6, 4, 6, 4, 4, 3, 0, 0, 0], "percent_imaginary": 4.3}, "mean_frequency_cm-1": null, "zero_point_energy_meV_per_atom": null, "vibrational_entropy_J_per_K_mol_atoms": null, "isochoric_heat_capacity_J_per_K_mol_atoms": null}, "structure": {"origin_choice": 2, "cell": {"a": 4.387, "c": 15.736}, "sites": [["Ba", "2c", 0.25, 0.25, 0.0946], ["Sb", "2c", 0.25, 0.25, 0.6269], ["Te", "2c", 0.25, 0.25, 0.3991], ["Te", "2c", 0.25, 0.25, 0.8018], ["F", "2a", 0.75, 0.25, 0]], "relaxed_in": "r²SCAN+rVV10", "starting_structure": "a guess, made by putting other elements into a structure that a learned potential had relaxed, and scaling its cell"}, "ground_state": {"method": "r²SCAN+rVV10", "program": "our DFT code", "energy_above_hull_meV_per_atom": 39, "magnetic_order": "none"}, "notes_on_the_results": {"notes": ["No Born charges could be had, so the LO–TO splitting is left out near Γ, and the top of each band of modes may be too low. So may the highest frequency, and any gap between the bands may be too wide or not be real.", "There are imaginary modes at 4 of the 6 wavevectors that were calculated. The lowest calculated mode is 103i cm⁻¹ at Γ. It has 50% of its kinetic energy on Sb and 50% on Te, and moves the atoms mostly perpendicular to c. So the crystal would distort at 0 K, unless zero-point motion prevents it. Heat can make such a structure stable, which harmonic phonons can't show.", "The sums over the modes don't count as values, since they need every mode to be real. With every imaginary mode, which is 4.3% of all, taken as a real one of the same size, the sums over the zone give a mean frequency of 113 cm⁻¹, a zero-point energy of 21.0 meV per atom, and at 298 K an entropy of 45.4 and a heat capacity of 24.1 J/(K·mol of atoms). The lowest gap in the spectrum runs from 147 to 166 cm⁻¹."]}, "run_times": {"this_property": ["Our DFT code, r²SCAN+rVV10 single point (10 atoms, 256 k-points): 29 s on 4 vCPUs (AMD EPYC).", "Our DFT code, r²SCAN+rVV10 single point, 31 runs: from 20 s (10 atoms, 256 k-points) to 57 s (20 atoms, 128 k-points) on 16 vCPUs (AMD EPYC), summing to 20 min.", "phonopy, phonon spectrum and thermal properties from given force constants (10 atoms): 2 s on 4 vCPUs (AMD EPYC).", "phonopy, phonon density of states from given force constants (10 atoms): 2 s on 4 vCPUs (AMD EPYC).", "phonopy, phonon dispersion from given force constants (10 atoms): 1 s on 4 vCPUs (AMD EPYC).", "Together these used 5.4 vCPU-hours."]}}